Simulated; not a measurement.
{"material": "P-4m2 Ga₂AsP(100) [zincblende (110)] on Pnma Bi₂S₃(100)", "family": "junctions of semiconductors and insulators", "design": {"substrate": "Bi2S3", "film": "Ga2AsP", "fit": 1}, "method": "One abrupt interface between two stoichiometric slabs in vacuum, at 0 K, with the film strained to the substrate. Indices are on the axes of each space group's standard setting. Each crystal was relaxed beforehand in r²SCAN+rVV10 in VASP. The learned potential PET-MAD ranked its faces and endings, and with D3 chose the arrangement, and but for magnetic metals and some other magnets set the film's thinning and inner displacements and each slab's far face, which DFT holds as they are. r²SCAN+rVV10 in our DFT code (PAW, 480 eV, dipole correction) relaxed up to 6 Å on each side of the interface, and the same atoms of each slab alone, for up to three pairs of endings. The values are those of the pair with the highest work of separation less the cost of its two cuts, which is the potential's less what the bare slabs gain in DFT. Band edges are those of the unstrained bulk crystals in HSE06, plus any spin–orbit shift, lined up by the atoms' potentials in each slab's middle, and followed to the interface along any field there. The spin–orbit shifts of Bi₂S₃ are HSE06's own, on that build. They're how far the whole zone's edges move, against the mean potential, when the coupling is turned on. The spin–orbit shifts of Ga₂AsP are from r²SCAN in VASP.", "check_against_measurements": {"summary": "The valence offsets were compared with published measurements on 103 pairs, whatever face was measured, and the conduction offsets on 40, many of them derived from measured gaps. They were 0.91 and 0.93 eV off (root mean square). Half of the valence offsets were within 0.38 eV, but 19 missed by over 1 eV, and the worst by 3.9 eV. Sorted afterwards, those with a face that is said to be made neutral by a partly filled plane, or with a warning of a field, did no better than predicting no change, and those with a gap of over 6 eV were about 1.2 eV off. The work and the dipole are unchecked. About a fifth of the library was added after this comparison: most of its magnets, ordered alloys and semimetals, every crystal of over 24 atoms, and those with Pr, Nd or a noble gas.", "properties": {"valence offset": {"bar": "missed, with a mean error in a change of 0.92 eV, against a bar of 0.35 and 1.76 for predicting no change", "least_change_taken_as_resolved": "0.95 eV"}, "conduction offset": {"bar": "missed, with a mean error in a change of 0.70 eV, against a bar of 0.35 and 1.42 for predicting no change", "least_change_taken_as_resolved": "0.95 eV"}}}, "warnings": ["Under this face, Ga₂AsP's ordered cell has planes with unlike shares of As and P, where a random alloy's are alike. So its bare levels and the values belong to this ordering and ending, and needn't be the alloy's.", "Ga₂AsP is a small ordered cell, which stands for a crystal whose mixed atoms are usually disordered. Its gap and band edges may differ from a random one's by a few tenths of an eV.", "Nothing tests how far the two crystals would react in time, or whether this interface could be grown. Other faces, endings or oxygen contents can give very different values."], "caution": "Some of these results are doubtful; see the notes after them.", "substrate": {"formula": "Bi2S3", "space_group": "Pnma", "lattice_lengths_A": [11.379, 3.986, 11.102], "face": "(100)", "cells_in_the_ending": 1, "outer_planes_before_relaxing": "S, Bi at 0.6 Å, S at 1.0 Å, S at 1.9 Å", "on_the_relaxed_bare_face": "each element's outermost atom lies at a depth of 0.0 Å for S and 0.8 Å for Bi", "hse06_gap_eV": 1.47, "r2scan_rvv10_gap_without_spin_orbit_coupling_eV": 1.64, "spin_orbit_coupling_included": true, "bare_ionisation_energy_eV": 6.13, "bare_electron_affinity_eV": 4.66}, "film": {"formula": "Ga2AsP", "space_group": "P-4m2", "lattice_lengths_A": [3.912, 3.912, 5.561], "face": "(100)", "cells_in_the_ending": 1, "outer_planes_before_relaxing": "GaP, GaAs at 2.0 Å", "on_the_relaxed_bare_face": "each element's outermost atom lies at a depth of 0.0 Å for P, 0.5 Å for Ga and 2.1 Å for As", "note": "The lattice lengths are the unstrained crystal's, and the bare levels the strained film's.", "hse06_gap_eV": 1.76, "r2scan_rvv10_gap_without_spin_orbit_coupling_eV": 1.45, "spin_orbit_coupling_included": true, "bare_ionisation_energy_eV": 5.41, "bare_electron_affinity_eV": 3.65}, "fit": "2 cells of Ga₂AsP(100) on 1 of Bi₂S₃(100), with [010] along [010], in 44.3 Å² and 88 atoms; the film is strained by +1.9% and −0.2% in the plane and −0.2% along its normal", "values": {"valence_offset_eV": 1.35, "conduction_offset_eV": 1.64, "work_of_separation_J_per_m2": 0.5, "shortest_distance_across_A": 2.44, "interface_dipole_eV": 0.63, "alignment": "staggered (type II), with the lower conduction edge in Bi₂S₃ and the higher valence edge in Ga₂AsP"}, "standard_errors": {}, "definitions": {"valence_offset_eV": "The film's valence edge less the substrate's.", "conduction_offset_eV": "The film's conduction edge less the substrate's.", "work_of_separation_J_per_m2": "The energy to part the interface into two relaxed slabs, with the film still strained.", "shortest_distance_across_A": "The shortest distance between an atom of the substrate and one of the film.", "interface_dipole_eV": "How far joining raises the film's levels against the substrate's, from where a common vacuum level puts them."}, "search": ["the learned potential PET-MAD, with D3's dispersion, relaxed 32 placings of 2 pairs of endings, and has a work of separation of 0.49 J/m² for this one", "Bi₂S₃ ends, before relaxing and in one cell of its face, in S, Bi at 0.6 Å, S at 1.0 Å, S at 1.9 Å", "Ga₂AsP ends, before relaxing and in one cell of its face, in GaP, GaAs at 2.0 Å", "Ga₂AsP's indices are on its ordered cell's axes, and its (100) is the (110) face of its parent zincblende"], "other_endings": ["in the same DFT with Ga₂AsP ending in GaAs, GaP at 2.0 Å, which ranks 0.07 J/m² behind: valence offset +1.30 eV, conduction offset +1.60 eV, dipole +0.59 eV and work of separation 0.42 J/m², with a bare ionisation energy of 5.42 eV for Ga₂AsP and Ga–S nearest across (its joined cell's furthest atom, of Ga, moved 0.56 Å)"], "bonding": "shortest distance across 2.44 Å (Ga–S, the film's atom first); contacts within 1.17 times their covalent radii and 0.7 Å of both atoms' shortest: Ga–S 2.3 per nm² at 2.44 Å", "structure": {"cell_A": [[3.986, 0.0, 0.0], [0.0, 11.102, 0.0], [0.0, 0.0, 60.48]], "symbols": "S Bi S S Bi Bi S S Bi S S Bi S S Bi Bi S S Bi S S Bi S S Bi Bi S S Bi S S Bi S S Bi Bi S S Bi S Ga As Ga P Ga As Ga P Ga As Ga P Ga As Ga P Ga As Ga P Ga As Ga P Ga As Ga P Ga As Ga P Ga As Ga P Ga As Ga P Ga As Ga P Ga As Ga P", "substrate_atoms": 40, "positions_from_the_learned_potential_A": [[0.99, 2.11, 7.22], [2.98, 0.49, 7.98], [2.98, 5.05, 8.18], [0.99, 9.66, 9.2], [0.99, 3.84, 9.39], [2.98, 7.55, 9.96], [2.98, 1.47, 10.32], [0.99, 6.19, 11.15], [0.99, 10.81, 11.55], [2.98, 9.01, 12.2], [1.0, 3.41, 13.01], [2.99, 5.19, 13.62], [2.99, 0.63, 14.06], [1.0, 6.98, 14.89], [1.0, 1.94, 15.28], [2.99, 9.17, 15.61], [2.99, 4.12, 16.0], [1.0, 10.47, 16.84], [1.0, 5.91, 17.27], [2.99, 7.69, 17.89], [1.0, 2.14, 18.7], [2.99, 0.36, 19.31], [2.99, 4.92, 19.75], [1.0, 9.67, 20.58], [1.0, 3.62, 20.97], [2.99, 7.49, 21.3], [2.99, 1.43, 21.69], [1.0, 6.18, 22.53], [1.0, 10.74, 22.96], [2.99, 8.96, 23.58], [1.1, 3.51, 24.45], [3.14, 5.36, 25.08], [3.08, 0.71, 25.4], [1.09, 7.02, 26.32], [1.09, 2.05, 26.64], [3.08, 9.46, 26.89], [3.09, 4.13, 27.48], [1.09, 10.56, 28.2], [1.09, 5.91, 28.74], [3.09, 7.65, 29.39], [1.1, 6.03, 52.54], [3.09, 1.65, 53.26], [3.1, 2.93, 51.15], [1.11, 4.26, 51.01], [1.11, 5.64, 49.06], [3.1, 1.52, 49.12], [3.1, 2.93, 47.14], [1.11, 4.26, 47.14], [1.11, 5.62, 45.19], [3.1, 1.49, 45.19], [3.1, 2.93, 43.23], [1.11, 4.26, 43.23], [1.11, 5.62, 41.28], [3.1, 1.49, 41.28], [3.1, 2.93, 39.33], [1.11, 4.26, 39.33], [1.11, 5.62, 37.37], [3.1, 1.49, 37.38], [3.1, 2.97, 35.45], [1.11, 4.3, 35.41], [1.11, 5.68, 33.45], [3.1, 1.43, 33.54], [3.09, 3.19, 31.94], [1.1, 4.32, 31.44], [1.1, 0.48, 52.54], [3.09, 7.2, 53.26], [3.1, 8.48, 51.15], [1.11, 9.81, 51.01], [1.11, 0.09, 49.06], [3.1, 7.07, 49.12], [3.1, 8.48, 47.14], [1.11, 9.81, 47.14], [1.11, 0.07, 45.19], [3.1, 7.04, 45.19], [3.1, 8.48, 43.23], [1.11, 9.81, 43.23], [1.11, 0.07, 41.28], [3.1, 7.04, 41.28], [3.1, 8.48, 39.33], [1.11, 9.81, 39.33], [1.11, 0.07, 37.37], [3.1, 7.04, 37.38], [3.1, 8.46, 35.39], [1.11, 9.8, 35.46], [1.11, 11.09, 33.47], [3.1, 7.09, 33.36], [3.1, 8.78, 31.54], [1.11, 10.04, 31.44]], "relaxed_positions_A": [[0.99, 2.11, 7.22], [2.98, 0.49, 7.98], [2.98, 5.05, 8.18], [0.99, 9.66, 9.2], [0.99, 3.84, 9.39], [2.98, 7.55, 9.96], [2.98, 1.47, 10.32], [0.99, 6.19, 11.15], [0.99, 10.81, 11.55], [2.98, 9.01, 12.2], [1.0, 3.41, 13.01], [2.99, 5.19, 13.62], [2.99, 0.63, 14.06], [1.0, 6.98, 14.89], [1.0, 1.94, 15.28], [2.99, 9.17, 15.61], [2.99, 4.12, 16.0], [1.0, 10.47, 16.84], [1.0, 5.91, 17.27], [2.99, 7.69, 17.89], [1.0, 2.14, 18.7], [2.99, 0.36, 19.31], [2.99, 4.92, 19.75], [1.0, 9.67, 20.58], [1.0, 3.62, 20.97], [2.99, 7.49, 21.3], [2.99, 1.43, 21.69], [1.0, 6.18, 22.53], [1.0, 10.74, 22.96], [2.99, 8.96, 23.58], [1.09, 3.5, 24.43], [3.11, 5.35, 25.11], [3.07, 0.67, 25.39], [1.08, 7.02, 26.3], [1.08, 2.02, 26.6], [3.08, 9.41, 26.95], [3.08, 4.11, 27.49], [1.08, 10.57, 28.2], [1.09, 5.91, 28.75], [3.08, 7.67, 29.39], [1.1, 6.05, 52.53], [3.09, 1.67, 53.25], [3.1, 2.95, 51.14], [1.1, 4.28, 51.0], [1.1, 5.65, 49.05], [3.1, 1.53, 49.11], [3.1, 2.95, 47.13], [1.1, 4.28, 47.13], [1.1, 5.64, 45.17], [3.1, 1.5, 45.18], [3.1, 2.95, 43.22], [1.1, 4.28, 43.22], [1.1, 5.64, 41.27], [3.1, 1.5, 41.27], [3.1, 2.95, 39.32], [1.1, 4.28, 39.32], [1.1, 5.64, 37.36], [3.1, 1.5, 37.36], [3.1, 2.98, 35.43], [1.1, 4.31, 35.39], [1.1, 5.69, 33.44], [3.1, 1.45, 33.52], [3.1, 3.19, 31.9], [1.1, 4.34, 31.41], [1.1, 0.5, 52.53], [3.09, 7.22, 53.25], [3.1, 8.5, 51.14], [1.1, 9.83, 51.0], [1.1, 0.1, 49.05], [3.1, 7.08, 49.11], [3.1, 8.5, 47.13], [1.1, 9.83, 47.13], [1.1, 0.09, 45.17], [3.1, 7.06, 45.18], [3.1, 8.5, 43.22], [1.1, 9.83, 43.22], [1.1, 0.09, 41.27], [3.1, 7.06, 41.27], [3.1, 8.5, 39.32], [1.1, 9.83, 39.32], [1.1, 0.09, 37.36], [3.1, 7.06, 37.36], [3.1, 8.48, 35.38], [1.1, 9.81, 35.44], [1.1, 11.11, 33.46], [3.1, 7.1, 33.35], [3.09, 8.81, 31.55], [1.1, 10.06, 31.42]], "largest_force_eV_per_A": 0.033}, "notes_on_the_results": {"warnings": ["The comparison with measurements had no search of the whole zone, and took every spin–orbit shift from r²SCAN, so it doesn't test how the edges of Bi₂S₃ are found here."]}, "run_times": ["structure search with the learned potential PET-MAD and D3 (88 atoms): 106 s on 16 vCPUs (Intel Xeon).", "r²SCAN+rVV10 potentials and edges of a bulk crystal in our DFT code, 2 runs (4 to 20 atoms): 7 to 10 s each on 16 vCPUs (Intel Xeon).", "HSE06 band edges of a bulk crystal in our DFT code (20 atoms): 10 s on 60 vCPUs (AMD EPYC).", "HSE06 band edges of a bulk crystal in our DFT code (4 atoms): 6 s on 16 vCPUs (AMD EPYC).", "r²SCAN+rVV10 relaxation of a slab in our DFT code, 5 runs (40 to 88 atoms): 38 to 290 s each on 16 vCPUs (AMD EPYC, Intel Xeon).", "r²SCAN+rVV10 single point of a slab in our DFT code, 5 runs (40 to 88 atoms): 14 to 296 s each on 16 vCPUs (AMD EPYC, Intel Xeon).", "HSE06 band edges of Bi₂S₃, at listed points and over the zone, in our DFT code (20 atoms): 26 s on 16 vCPUs (AMD EPYC).", "HSE06 band edges of Bi₂S₃ over the zone, without and with spin–orbit coupling, each started from r²SCAN, in our DFT code (20 atoms): 191 s on 16 vCPUs (Intel Xeon).", "HSE06 band edges of Ga₂AsP, at listed points and over the zone, in our DFT code (4 atoms): 11 s on 16 vCPUs (Intel Xeon)."]}